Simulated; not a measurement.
{"reaction": "CoCp2 + AlCl3 → CoCpCl + AlCpCl2", "what": "Exchange of ligands in the gas: Cp on Co changes places with Cl on the Al of AlCl3.", "abbreviations": {"Cp": "cyclopentadienyl, C5H5"}, "about": "One reaction of two uncharged molecules in the gas. The first is a precursor for atomic layer or chemical vapour deposition, a fragment of one or the product of its earlier exchanges, and the other a co-reactant, etchant, by-product or radical that it may meet. Such reactions run where doses overlap, and are only analogues of those on a surface. The reaction was listed by rule, so the same pair may react faster in another way, and its molecules may never have been made. Each is taken as a monomer, though some, such as BH3 and many of Al's, dimerise. Formulas show which atoms are joined, and no multiple bonds.", "method": {"program": "PySCF 2.15.1, in Gaussian basis sets with density fitting. Elements beyond Kr have scalar-relativistic core potentials, and lighter ones no relativity.", "search": "The learned potential OrbMol-v2 searched each molecule's shapes, conformers and spins. It sought the path from random guesses with the bonds half made, and by drawing the free molecules together, and followed each saddle down on both sides. Isomers of one complex are taken to interconvert freely.", "structures": "The lowest few forms of each molecule and the lowest path's saddles were relaxed in ωB97X-D3(BJ), in def2-TZVP with def2-SVP on C and H. So were that path's intermediates, and the reactants' complex and the deepest one where the potential binds them by over 34 kJ/mol, in one whole spin. That functional also gave the harmonic vibrations (by finite differences), the dipoles, the Mayer bond orders and the Hirshfeld charges, whose free atoms are spherical, spin-restricted Hartree–Fock ones.", "energies": "Single points on those structures in def2-TZVPD, with no counterpoise correction. ωB97M-V is the main method, and each molecule has the spin that is lowest in it. Open shells are unrestricted, and so is a singlet saddle, pair's complex or molecule with a partly filled d shell, where ωB97X-D3(BJ) finds that lower. Those states were tested for stability only in that functional, from which the others start. The d⁰ molecules of Cr, Ru and Os were tested too, unless a doubt says otherwise, but are taken as open shells only where all four functionals prefer that by 8 kJ/mol or more, since exact exchange favours it. Other singlet molecules are restricted and untested. r²SCAN has no exact exchange, and usually puts barriers too low. Spin–orbit coupling is left out, but for the levels of free O, OH and halogen atoms, which are from separate first-order PBE0 runs in our DFT code.", "thermal_terms": "Ideal gases at 1 bar, of rigid rotors with unscaled harmonic vibrations, each in one conformer. The entropy of modes under about 100 cm⁻¹ is damped by Grimme's formula. All the methods share these terms.", "rates": "Transition-state theory from the free reactants over each saddle, with Eckart's tunnelling. That is in series with their meeting, as hard spheres 5 Å across, and with the products' parting, by detailed balance with such a meeting (or for a single product, with its falling apart at kT/h). They're forward rates, in the limit of high pressure, with any complex in a steady state. An error of 10 kJ/mol changes one eightfold at 300 °C. The shared entropies' error can be tenfold too, and isn't in the spread."}, "known_errors": ["Against measurements on small molecules, ωB97M-V missed three of our five marks. Its reaction enthalpies are off by 7 kJ/mol on average (8%) in 27 cases with no transition metal, which passed, and by 20 (24%) in 14 with one, which missed. Its 16 rates of abstraction are off threefold on average, which passed. Its 12 other rates are off twentyfold, and their changes between like cases by 106%, which missed. The worst are its only two of transition metals: Ti(NMe2)4 with NH3 is ten million times too slow, for no known reason, and Fe(CO)4 with H2, which changes spin, 20,000 times too fast. Its 20 activation energies are off by 7 kJ/mol (42%), which missed. In that order CCSD(T), which lacks that Ti case, is off by 6%, 16%, elevenfold, eightfold and 21%. Four more cases have no calculated rate. Nearly all the rates are of silanes and germanes, and none is of Mo, W, Ru, Rh or Ir, nor of an exchange between centres, a silylation, an addition to an oxo or a transfer of O.", "In 47 random cases with a rate, most of them small, a separate search from other random starts gave one over ten times higher in 1 (2%), by 300,000 times, and over ten times lower in 2.", "DFT refines only the potential's lowest saddle for a stage, unless that fails. "], "molecules": {"CoCp2": {"spin": "doublet", "other_spins_over_it_kJ_mol": {"quartet": {"ωB97M-V": 6.2, "PW6B95-D3(BJ)": 14.9, "PBE0-D3(BJ)": 9.6, "r²SCAN-D4": 52.0}}, "reacting_bonds": ["Co–C 2.08 Å, order 0.49; summed over that group's 5 donor atoms, 2.18"], "charges_e": ["Co +0.12"], "dipole_D": 0.0, "symmetry_number": 10}, "AlCl3": {"spin": "singlet", "reacting_bonds": ["Al–Cl 2.07 Å, order 1.27"], "charges_e": ["Al +0.54"], "dipole_D": 0.0, "symmetry_number": 6}, "CoCpCl": {"spin": "quartet", "reacting_bonds": ["Co–Cl 2.13 Å, order 1.04"], "charges_e": ["Co +0.32"], "dipole_D": 3.73, "symmetry_number": 5}, "AlCpCl2": {"spin": "singlet", "reacting_bonds": ["Al–C 2.19 Å, order 0.47; summed over that group's 5 donor atoms, 2.18"], "charges_e": ["Al +0.46"], "dipole_D": 4.17, "symmetry_number": 1}}, "reaction_enthalpy_at_298_K_kJ_mol": {"ωB97M-V": 44.8, "PW6B95-D3(BJ)": 47.5, "PBE0-D3(BJ)": 39.3, "r²SCAN-D4": 93.8, "range": "54.5 kJ/mol, 97% of their mean size", "signs": "agree"}, "of_which_zero_point_kJ_mol": 0.9, "ωB97M-V_reaction_free_energy_at_1_bar_kJ_mol": {"100 °C": 28.9, "200 °C": 25.1, "300 °C": 21.4, "400 °C": 17.7}, "paths": [{"whole_spin": "doublet", "tries": 208, "path": "The lowest found. A lower one may exist.", "stages": [{"saddle_between": "the reactants' complex and an intermediate with both the old and the new bonds, by descents on the potential, whose saddle is like this one", "imaginary_mode_cm-1": "124i", "enthalpy_over_the_free_reactants_at_298_K_kJ_mol": {"ωB97M-V": -3.7, "PW6B95-D3(BJ)": -6.5, "PBE0-D3(BJ)": -10.5, "r²SCAN-D4": -8.3, "range": "6.8 kJ/mol, of values near zero", "signs": "agree"}, "of_which_zero_point_kJ_mol": 5.2, "entropy_at_298_K_J_mol_K": -178.8, "parting": ["Co–C 2.07 Å, order 0.47; summed over that group's 5 donor atoms, 1.42", "Al–Cl 2.15 Å, order 0.98"], "forming": ["Co–Cl 2.94 Å, order 0.18", "Al–C 2.07 Å, order 0.63; summed over that group's 5 donor atoms, 0.71"], "charge_on_the_first_reactants_atoms_e": 0.34, "spin_on_them": 0.99, "structure_Å": "Co 0.00 0.00 0.00; C 1.11 1.22 -2.04; H 1.67 1.96 -2.63; C -0.09 1.67 -1.33; H -0.20 2.64 -0.85; C -1.13 0.75 -1.56; H -2.17 0.86 -1.28; C -0.59 -0.35 -2.35; H -1.13 -1.24 -2.65; C 0.72 -0.04 -2.67; H 1.40 -0.67 -3.26; C -1.30 -1.08 1.31; H -2.05 -1.79 0.97; C 0.06 -1.37 1.61; H 0.53 -2.35 1.55; C 0.71 -0.16 2.02; H 1.76 -0.06 2.29; C -0.21 0.89 1.88; H -0.01 1.95 2.06; C -1.45 0.32 1.41; H -2.36 0.89 1.20; Al 2.85 0.84 -0.98; Cl 2.97 2.25 0.61; Cl 2.67 -1.19 -0.31; Cl 4.40 1.02 -2.41"}, {"saddle_between": "an intermediate with both the old and the new bonds and the products' complex, by descents on the potential, whose saddle is like this one", "imaginary_mode_cm-1": "78i", "enthalpy_over_the_free_reactants_at_298_K_kJ_mol": {"ωB97M-V": -25.4, "PW6B95-D3(BJ)": -26.8, "PBE0-D3(BJ)": -30.0, "r²SCAN-D4": -12.9, "range": "17.1 kJ/mol, 72% of their mean size", "signs": "agree"}, "of_which_zero_point_kJ_mol": 2.9, "entropy_at_298_K_J_mol_K": -174.2, "parting": ["Co–C 2.44 Å, order 0.25; summed over that group's 5 donor atoms, 0.42", "Al–Cl 2.21 Å, order 0.78"], "forming": ["Co–Cl 2.36 Å, order 0.50", "Al–C 2.01 Å, order 0.76; summed over that group's 5 donor atoms, 1.07"], "other_bonds_between_the_two": ["Co–Cl 2.51 Å, order 0.35"], "charge_on_the_first_reactants_atoms_e": 0.12, "spin_on_them": 0.96, "structure_Å": "Co 0.00 0.00 0.00; C 0.13 0.94 1.93; H 0.29 0.38 2.85; C 1.12 1.50 1.11; H 2.20 1.45 1.27; C 0.47 2.08 -0.04; H 0.96 2.57 -0.87; C -0.94 1.97 0.15; H -1.70 2.30 -0.56; C -1.15 1.21 1.31; H -2.12 0.88 1.70; C 1.81 -2.13 -2.83; H 1.66 -2.76 -3.70; C 1.55 -2.54 -1.45; H 1.74 -3.56 -1.11; C 1.92 -1.38 -0.63; H 2.05 -1.41 0.46; C 2.27 -0.34 -1.48; H 2.62 0.65 -1.18; C 2.19 -0.80 -2.84; H 2.37 -0.19 -3.72; Al -0.46 -2.42 -1.42; Cl -1.46 -4.09 -2.22; Cl -1.11 -0.50 -2.19; Cl -0.94 -2.05 0.70"}], "lowest_complexes_found": [{"what": "the reactants' complex", "enthalpy_over_the_free_reactants_at_298_K_kJ_mol": {"ωB97M-V": -84.2, "PW6B95-D3(BJ)": -85.1, "PBE0-D3(BJ)": -91.2, "r²SCAN-D4": -92.9, "range": "8.7 kJ/mol, 10% of their mean size", "signs": "agree"}, "entropy_at_298_K_J_mol_K": -168.4, "parting": ["Co–C 2.07 Å, order 0.47; summed over that group's 5 donor atoms, 2.06", "Al–Cl 2.11 Å, order 1.14"], "forming": ["Co–Cl 4.98 Å, order 0.00", "Al–C 2.15 Å, order 0.47; summed over that group's 5 donor atoms, 0.59"], "charge_on_the_first_reactants_atoms_e": 0.38, "spin_on_them": 0.96}, {"what": "an intermediate with both the old and the new bonds", "enthalpy_over_the_free_reactants_at_298_K_kJ_mol": {"ωB97M-V": -49.3, "PW6B95-D3(BJ)": -45.4, "PBE0-D3(BJ)": -54.3, "r²SCAN-D4": -45.4, "range": "8.9 kJ/mol, 18% of their mean size", "signs": "agree"}, "entropy_at_298_K_J_mol_K": -169.1, "parting": ["Co–C 2.22 Å, order 0.40; summed over that group's 5 donor atoms, 0.87", "Al–Cl 2.21 Å, order 0.76"], "forming": ["Co–Cl 2.26 Å, order 0.58", "Al–C 2.03 Å, order 0.70; summed over that group's 5 donor atoms, 0.91"], "charge_on_the_first_reactants_atoms_e": 0.21, "spin_on_them": 0.98}]}, {"whole_spin": "quartet", "tries": 88, "path": "The lowest found. A lower one may exist.", "stages": [{"no_barrier": "On the potential the free reactants can fall together into an intermediate with both the old and the new bonds with no barrier. ωB97X-D3(BJ) single points at 17 places on that approach, from +2 to -93 kJ/mol over those molecules in their lowest spins, show none over 4 kJ/mol, though one between two of them wouldn't show, and that functional and basis tend to bind more than ωB97M-V does."}, {"no_barrier": "On the potential the free products can fall together into an intermediate with both the old and the new bonds with no barrier. ωB97X-D3(BJ) single points at 21 places on that approach, from +4 to -142 kJ/mol over those molecules in their lowest spins, show none over 4 kJ/mol, though one between two of them wouldn't show, and that functional and basis tend to bind more than ωB97M-V does."}]}], "rates": {"whole_spin": "quartet", "no_saddle": "The methods enter only by the reaction's free energy, so their agreement says nothing of the rate's error.", "°C": [100, 200, 300, 400], "log10_rate_constant_cm3_per_molecule_and_s": {"ωB97M-V": [-13.7, -12.3, -11.5, -10.9], "PW6B95-D3(BJ)": [-14.0, -12.6, -11.7, -11.1], "PBE0-D3(BJ)": [-12.9, -11.7, -11.0, -10.5], "r²SCAN-D4": [-20.5, -17.7, -15.9, -14.7], "range": [7.6, 6.0, 4.9, 4.2]}, "ωB97M-V_log10_chance_per_collision": [-4.1, -2.8, -2.0, -1.4], "ωB97M-V_limited_at_300_°C_by": "the products' parting, so this is only a ceiling, and the need to line up can make the real rate far lower"}, "doubts": ["Some of these results are doubtful; see the notes after them."], "notes_on_the_results": {"doubts": ["The doublet saddle mixes spins (⟨S²⟩ is 1.06 in ωB97M-V, for 0.75), so one determinant describes it poorly, and nothing was projected out.", "The rate is the quartet path's, which the reactants in their lowest spins can reach only by a change of spin. That crossing wasn't calculated, and can make it far slower.", "The doublet path, which the reactants enter with no crossing, gives a log10 rate constant of -15.2 at 300 °C in ωB97M-V, which is what would remain if they never crossed on the way in."]}, "run_times": ["search over shapes, conformers and spins, with the learned potential OrbMol-v2, 4 runs (4 to 21 atoms): 13 to 168 s each on 4 vCPUs (AMD EPYC, Intel Xeon).", "ωB97X-D3(BJ) relaxations and vibrations, and single points in four functionals, in PySCF, 3 runs (12 to 21 atoms): 547 to 5,357 s each on 8 vCPUs (AMD EPYC, Intel Xeon).", "ωB97X-D3(BJ) relaxations and vibrations, and single points in four functionals, in PySCF (4 atoms): 68 s on 4 vCPUs (AMD EPYC).", "search for a reaction's path, with the learned potential OrbMol-v2, 3 runs (25 atoms): 1,012 to 1,280 s each on 16 vCPUs (AMD EPYC).", "ωB97X-D3(BJ) saddle search and vibrations, and single points in four functionals, in PySCF, 2 runs (25 atoms): 11,118 to 12,977 s each on 16 vCPUs (AMD EPYC).", "ωB97X-D3(BJ) relaxation of a complex, its vibrations, and single points in four functionals, in PySCF, 2 runs (25 atoms): 6,063 to 12,234 s each on 16 vCPUs (AMD EPYC).", "ωB97X-D3(BJ) single points along a path, in PySCF, 2 runs (25 atoms): 5,612 to 10,460 s each on 16 vCPUs (AMD EPYC, Intel Xeon)."]}